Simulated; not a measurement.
{"formula": "HfAgGe", "space_group": "I4/mmm", "property": "plasma frequency and Fermi velocity", "method": {"name": "r²SCAN", "program": "The DFT code and BoltzTraP2 26.3.1", "known_error": "In our tests on 28 metals, its plasma frequencies missed the measured ones by 13% in the median and were mostly too high, most of all in the magnets Fe and FeSn, at 1.7 and 2.6 times the measured."}, "notes": ["BoltzTraP2 interpolated the bands from 180 irreducible k-points. The sums over the Fermi surface are at 300 K, without spin–orbit coupling. The plasma frequency is Drude's, unscreened. All electrons are taken to have one mean free path λ, which isn't calculated. Correlations that make electrons heavier are left out."], "structure": {"cell": {"a": 3.869, "c": 14.478}, "sites": [["Hf", "4e", 0, 0, 0.1735], ["Ag", "4c", 0, 0.5, 0], ["Ge", "4e", 0, 0, 0.3595]], "relaxed_in": "r²SCAN", "starting_structure": "a guess, made by putting other elements into another crystal's structure, and relaxing or resizing it with learned potentials"}, "values": {"plasma_frequency_eV": 4.06, "rms_fermi_velocity_1e5_m_per_s": 7.04, "resistivity_times_mean_free_path_1e-16_ohm_m2": 21.4, "lowest_plasma_frequency_eV": 3.45, "highest_plasma_frequency_eV": 4.34, "resistivity_times_mean_free_path_along_best_axis_1e-16_ohm_m2": 18.9, "resistivity_times_mean_free_path_along_worst_axis_1e-16_ohm_m2": 29.1}, "ground_state": {"method": "r²SCAN", "program": "dft", "energy_above_hull_meV_per_atom": 64, "magnetic_order": "none"}, "notes_on_the_results": {"notes": ["The plasma frequency is 4.34 eV in the ab plane and 3.45 along c, with a root mean square of 4.06. On their own k-mesh, these sums have 0.23 states per eV and atom at the Fermi level.", "The resistivity times λ is 18.9 × 10⁻¹⁶ Ω m² in the ab plane and 29.1 along c, with a harmonic mean of 21.4."]}, "run_times": {"this_property": ["r²SCAN single point with band energies, 3 runs (6 atoms, 400 k-points): from 23 s (bands at 87 k-points) to 56 s (bands at 320 k-points) on 4 vCPUs (Intel Xeon), summing to 1.9 min.", "BoltzTraP2, band interpolation and Boltzmann transport, 2 runs (6 atoms, 5 bands): 6 s (180 irreducible k-points) and 7 s (87 irreducible k-points) on 4 vCPUs (AMD EPYC).", "Together these used 8.4 vCPU-minutes."]}}